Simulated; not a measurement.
{"series": "Ideal strengths of hcp Os", "what_changes": "the load", "about": "These values are gathered from the members' own records, and the series may have further members that aren't given here. A pair of members is compared in the methods that have both. The methods disagree on it if two put it in opposite orders, each by more than any stated margin, and it's otherwise too close to tell if one is within that margin. Signs are counted likewise. A percentage is null where the mean size is within the margin. Agreement between methods doesn't show that they're right.", "quantities": [{"quantity": "the peak stress, in GPa", "methods_and_checks": [{"for": ["tension along [0 0 0 1]", "tension along [1 0 -1 0]", "tension along [2 -1 -1 0]"], "about": "The ideal strength is the first peak of the true stress against the engineering strain, along a path that keeps the cell's periodicity and the symmetry that the load leaves. It is an upper bound for a crystal with no defects, and real ones usually fail far below it. Each functional followed its own path in VASP 6.6.1 (a patched build). On the cases calculated so far, the main method missed its check against published measurements, most of them taken from abstracts or at second hand: the limit in tension should be at least the strength of the best whiskers, nanowires and sheets, and was 2.4 times that at the median of 31 axes. But it was over 10% below in 5, mostly fcc metals along [1 1 0], whose measurements are themselves doubtful. Over all, the order was right in 84% of the pairs whose measurements differ by over 30%."}, {"for": ["shear on (0 0 0 1) along [1 -1 0 0]", "shear on (0 0 0 1) along [2 -1 -1 0]", "shear on (1 0 -1 0) along [-1 2 -1 0]"], "about": "The ideal strength is the first peak of the true stress against the engineering strain, along a path that keeps the cell's periodicity and the symmetry that the load leaves. It is an upper bound for a crystal with no defects, and real ones usually fail far below it. Each functional followed its own path in VASP 6.6.1 (a patched build). On the cases calculated so far, the main method missed its check against published measurements, most of them taken from abstracts or at second hand: a crystal's lowest limit in shear differed from the stress at an indenter's first pop-in by 38% (1.9 GPa) at the median of 22 crystals, and was the higher in 12, and the order was right in 83% of the pairs whose measurements differ by over 30%."}], "members": [{"member": "tension along [0 0 0 1]", "note": "In r²SCAN the path becomes unstable at about 6.8% strain and 42.8 GPa, which is 64% of its highest stress, by a soft phonon at q = (0, 0.333, 0). Beyond that the crystal would leave this path. It may fail there, or turn into a less symmetric form that carries more, which wasn't followed.", "r2SCAN": 67.2, "PBEsol": 67.5, "RPBE": 60.0}, {"member": "tension along [1 0 -1 0]", "note": "In r²SCAN the path becomes unstable at about 13.7% strain and 51.8 GPa, which is 98% of its highest stress, by a soft phonon at q = (0.625, -0.25, 0.5). Beyond that the crystal would leave this path. It may fail there, or turn into a less symmetric form that carries more, which wasn't followed.", "r2SCAN": 53.1, "PBEsol": 54.0, "RPBE": 47.6}, {"member": "tension along [2 -1 -1 0]", "r2SCAN": 40.5, "PBEsol": 40.7, "RPBE": 36.1}, {"member": "shear on (0 0 0 1) along [1 -1 0 0]", "r2SCAN": 24.9, "PBEsol": 24.9, "RPBE": 22.2}, {"member": "shear on (0 0 0 1) along [2 -1 -1 0]", "note": "In r²SCAN the path becomes unstable at about 8.4% strain and 20.6 GPa, which is 75% of its highest stress, by a soft phonon at q = (0, 0.5, 0). Beyond that the crystal would leave this path. It may fail there, or turn into a less symmetric form that carries more, which wasn't followed.", "r2SCAN": 27.6, "PBEsol": 27.6, "RPBE": 24.7}, {"member": "shear on (1 0 -1 0) along [-1 2 -1 0]", "note": "In r²SCAN the path becomes unstable at about 9.0% strain and 22.2 GPa, which is 71% of its highest stress, by a soft phonon at q = (0.5, 0, 0). Beyond that the crystal would leave this path. It may fail there, or turn into a less symmetric form that carries more, which wasn't followed.", "r2SCAN": 31.4, "PBEsol": 31.5, "RPBE": 28.1}], "agreement": {"margin": 0.2, "all methods": {"on_each_member's_sign": {"agree": 6, "disagree": 0}, "on_each_pair's_order": {"agree": 15, "disagree": 0}}, "PBEsol against r2SCAN": {"on_each_member's_sign": {"agree": 6, "disagree": 0}, "on_each_pair's_order": {"agree": 15, "disagree": 0}, "mean_difference": 0.25, "mean_absolute_difference_as_percent_of_the_mean_size": 0.6, "mean_absolute_difference_in_changes_between_members_as_percent_of_their_mean_size": 1.9}, "RPBE against r2SCAN": {"on_each_member's_sign": {"agree": 6, "disagree": 0}, "on_each_pair's_order": {"agree": 15, "disagree": 0}, "mean_difference": -4.33, "mean_absolute_difference_as_percent_of_the_mean_size": 10.6, "mean_absolute_difference_in_changes_between_members_as_percent_of_their_mean_size": 10.6}}}, {"quantity": "the strain at the peak, in per cent", "methods_and_checks": [{"for": ["tension along [0 0 0 1]", "tension along [1 0 -1 0]", "tension along [2 -1 -1 0]"], "about": "The ideal strength is the first peak of the true stress against the engineering strain, along a path that keeps the cell's periodicity and the symmetry that the load leaves. It is an upper bound for a crystal with no defects, and real ones usually fail far below it. Each functional followed its own path in VASP 6.6.1 (a patched build). On the cases calculated so far, the main method missed its check against published measurements, most of them taken from abstracts or at second hand: the limit in tension should be at least the strength of the best whiskers, nanowires and sheets, and was 2.4 times that at the median of 31 axes. But it was over 10% below in 5, mostly fcc metals along [1 1 0], whose measurements are themselves doubtful. Over all, the order was right in 84% of the pairs whose measurements differ by over 30%."}, {"for": ["shear on (0 0 0 1) along [1 -1 0 0]", "shear on (0 0 0 1) along [2 -1 -1 0]", "shear on (1 0 -1 0) along [-1 2 -1 0]"], "about": "The ideal strength is the first peak of the true stress against the engineering strain, along a path that keeps the cell's periodicity and the symmetry that the load leaves. It is an upper bound for a crystal with no defects, and real ones usually fail far below it. Each functional followed its own path in VASP 6.6.1 (a patched build). On the cases calculated so far, the main method missed its check against published measurements, most of them taken from abstracts or at second hand: a crystal's lowest limit in shear differed from the stress at an indenter's first pop-in by 38% (1.9 GPa) at the median of 22 crystals, and was the higher in 12, and the order was right in 83% of the pairs whose measurements differ by over 30%."}], "members": [{"member": "tension along [0 0 0 1]", "note": "In r²SCAN the path becomes unstable at about 6.8% strain and 42.8 GPa, which is 64% of its highest stress, by a soft phonon at q = (0, 0.333, 0). Beyond that the crystal would leave this path. It may fail there, or turn into a less symmetric form that carries more, which wasn't followed.", "r2SCAN": 17.5, "PBEsol": 17.5, "RPBE": 16.2}, {"member": "tension along [1 0 -1 0]", "note": "In r²SCAN the path becomes unstable at about 13.7% strain and 51.8 GPa, which is 98% of its highest stress, by a soft phonon at q = (0.625, -0.25, 0.5). Beyond that the crystal would leave this path. It may fail there, or turn into a less symmetric form that carries more, which wasn't followed.", "r2SCAN": 17.5, "PBEsol": 17.5, "RPBE": 16.2}, {"member": "tension along [2 -1 -1 0]", "r2SCAN": 12.5, "PBEsol": 12.5, "RPBE": 12.5}, {"member": "shear on (0 0 0 1) along [1 -1 0 0]", "r2SCAN": 12.2, "PBEsol": 12.2, "RPBE": 12.6}, {"member": "shear on (0 0 0 1) along [2 -1 -1 0]", "note": "In r²SCAN the path becomes unstable at about 8.4% strain and 20.6 GPa, which is 75% of its highest stress, by a soft phonon at q = (0, 0.5, 0). Beyond that the crystal would leave this path. It may fail there, or turn into a less symmetric form that carries more, which wasn't followed.", "r2SCAN": 15.6, "PBEsol": 15.4, "RPBE": 15.4}, {"member": "shear on (1 0 -1 0) along [-1 2 -1 0]", "note": "In r²SCAN the path becomes unstable at about 9.0% strain and 22.2 GPa, which is 71% of its highest stress, by a soft phonon at q = (0.5, 0, 0). Beyond that the crystal would leave this path. It may fail there, or turn into a less symmetric form that carries more, which wasn't followed.", "r2SCAN": 17.5, "PBEsol": 17.5, "RPBE": 17.5}], "agreement": {"margin": 2.0, "all methods": {"on_each_member's_sign": {"agree": 6, "disagree": 0}, "on_each_pair's_order": {"agree": 8, "disagree": 0, "too_close_to_tell": 7}}, "PBEsol against r2SCAN": {"on_each_member's_sign": {"agree": 6, "disagree": 0}, "on_each_pair's_order": {"agree": 8, "disagree": 0, "too_close_to_tell": 7}, "mean_difference": -0.0333, "mean_absolute_difference_as_percent_of_the_mean_size": 0.2, "mean_absolute_difference_in_changes_between_members_as_percent_of_their_mean_size": 2.3}, "RPBE against r2SCAN": {"on_each_member's_sign": {"agree": 6, "disagree": 0}, "on_each_pair's_order": {"agree": 8, "disagree": 0, "too_close_to_tell": 7}, "mean_difference": -0.4, "mean_absolute_difference_as_percent_of_the_mean_size": 3.4, "mean_absolute_difference_in_changes_between_members_as_percent_of_their_mean_size": 29.0}}}]}